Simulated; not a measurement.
{"series": "Local modes of P_Si–Sc_Si in 4H-SiC, by charge", "what_changes": "the charge", "about": "These values are gathered from the members' own records, and the series may have further members that aren't given here. A pair of members is compared in the methods that have both. The methods disagree on it if two put it in opposite orders, each by more than any stated margin, and it's otherwise too close to tell if one is within that margin. Signs are counted likewise. A percentage is null where the mean size is within the margin. Agreement between methods doesn't show that they're right.", "quantities": [{"quantity": "the harmonic wavenumber of the highest local vibrational mode of the defect's light atoms and their neighbours, in cm⁻¹", "methods_and_checks": ["Plane-wave PAW DFT in VASP, by finite displacements, in cells of 64 to 224 sites. Each method relaxes the defect itself, on one fixed lattice. A mode counts as local only outside the host's phonon bands, so a defect with none may still vibrate faster than one whose mode lies in a gap between them. Another method's value is for the mode that is highest in r²SCAN, though it may not be that method's own highest. It's r²SCAN's value times their ratio, which may be from a smaller cell or fewer k-points. A small v is a vacancy. For modes of heavier atoms, r²SCAN passed a check against 45 measured lines in semiconductors, with none in an oxide. It found no mode for one. Its harmonic values of the rest were 2.0% off on average and 9% at worst, and its changes between defects in one host were 8% off, with the right sign in 269 of the 270 that were over 3%. HSE06 was about 2% off, and PBEsol and RPBE 3 to 4% too low."], "members": [{"member": "0", "note": "In r²SCAN it lies in the gap between the host's phonon bands, from 627 to 740 cm⁻¹. It's mostly a motion of the atoms about the light ones.", "r²SCAN": 689.0, "HSE06": 692.0, "PBEsol": 675.0, "RPBE": 679.0}, {"member": "+1", "note": "In r²SCAN it lies in the gap between the host's phonon bands, from 627 to 740 cm⁻¹. It's mostly a motion of the atoms about the light ones.", "r²SCAN": 674.0, "HSE06": 679.0, "PBEsol": 656.0, "RPBE": 662.0}], "agreement": {"margin": 10.0, "all methods": {"on_each_member's_sign": {"agree": 2, "disagree": 0}, "on_each_pair's_order": {"agree": 1, "disagree": 0}}, "HSE06 against r²SCAN": {"on_each_member's_sign": {"agree": 2, "disagree": 0}, "on_each_pair's_order": {"agree": 1, "disagree": 0}, "mean_difference": 4.0, "mean_absolute_difference_as_percent_of_the_mean_size": 0.6, "mean_absolute_difference_in_changes_between_members_as_percent_of_their_mean_size": 13.3}, "PBEsol against r²SCAN": {"on_each_member's_sign": {"agree": 2, "disagree": 0}, "on_each_pair's_order": {"agree": 1, "disagree": 0}, "mean_difference": -16.0, "mean_absolute_difference_as_percent_of_the_mean_size": 2.3, "mean_absolute_difference_in_changes_between_members_as_percent_of_their_mean_size": 26.7}, "RPBE against r²SCAN": {"on_each_member's_sign": {"agree": 2, "disagree": 0}, "on_each_pair's_order": {"agree": 1, "disagree": 0}, "mean_difference": -11.0, "mean_absolute_difference_as_percent_of_the_mean_size": 1.6, "mean_absolute_difference_in_changes_between_members_as_percent_of_their_mean_size": 13.3}}}]}